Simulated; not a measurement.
{"formula": "La2Pd3Al9", "space_group": "Cmcm", "property": "Bader charges", "method": {"name": "r²SCAN, with Bader's analysis of the density", "program": "our DFT code", "known_error": "In our tests on over 100 crystals, our DFT code's and VASP's mean charges of an element differed by 0.01 e in the median, and by about 0.3 e at most, in perchlorates, where our DFT code's match a calculation with all the electrons."}, "notes": ["Sites are numbered by element in the order of the structure's list, and are given only where an element's atoms differ by 0.05 e or more.", "A Bader charge is not an oxidation state: in a salt it's usually smaller, and in an alloy it also counts how the atoms share the space.", "Our own script averages the atoms' charges, and gives any maximum of the density on a bond between two like atoms of a non-metal or metalloid to those atoms.", "Electrons between the atoms, as in an electride, count as an atom's unless the density has a maximum there."], "values": {"mean_charges_e": {"La": 1.15, "Pd": -2.97, "Al": 0.73}, "charges_of_unlike_sites_e": {"Al1": 0.48, "Al2": 0.91, "Al3": 0.52, "Al4": 0.82}, "mean_basin_volumes_Å3": {"La": 22.0, "Pd": 29.4, "Al": 13.2}}, "structure": {"cell": {"a": 13.338, "b": 7.798, "c": 9.67}, "sites": [["La", "8g", 0.1622, 0.1685, 0.25], ["Pd", "4a", 0, 0, 0], ["Pd", "8e", 0.3288, 0, 0], ["Al", "4c", 0, 0.8632, 0.25], ["Al", "8f", 0, 0.3354, 0.0455], ["Al", "8g", 0.1007, 0.5582, 0.25], ["Al", "16h", 0.1644, 0.1705, 0.5713]], "relaxed_in": "r²SCAN", "starting_structure": "a guess, made by putting other elements into another crystal's structure, and relaxing or resizing it with learned potentials"}, "ground_state": {"method": "r²SCAN", "program": "our DFT code", "energy_above_hull_meV_per_atom": 21, "magnetic_order": "none"}, "run_times": {"this_property": ["Our DFT code, r²SCAN single point with Bader charges (28 atoms, 180 k-points): 55 s on 16 vCPUs (Intel Xeon)."]}}